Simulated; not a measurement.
{"formula": "In3AlSb4", "space_group": "I-42m", "property": "Seebeck coefficient against doping and temperature", "of": {"carriers": "holes"}, "method": {"name": "Boltzmann equation at a constant relaxation time, on HSE06's bands with spin–orbit coupling, as our own script fitted them to its levels and r²SCAN's", "program": "The DFT code and BoltzTraP2 26.3.1", "known_error": "In our tests on 16 doped crystals with gaps under 1 eV in r²SCAN, it missed 66 measured coefficients by 20 μV/K in the median, and nine in ten by under 70."}, "notes": ["BoltzTraP2 interpolated the bands from 136 k-points that symmetry leaves distinct, and misses further points near the edges by about 2 meV.", "Each mass is that of one parabolic band with as many holes and the same conductivity or Seebeck coefficient. Those are of the holes alone, and count the undoped crystal's own among them.", "The values without an axis are for grains of all orientations side by side.", "While one sign of carrier conducts, the coefficient depends on how the relaxation time changes with energy, and not on its length. The second set of values has scattering in proportion to the density of states, which in doped crystals missed measurements by more, nearly always falling short, and sometimes had the wrong sign.", "Doping only moves the Fermi level in the static crystal's bands, which is crude at 10²¹ per cm³. Phonon drag and polarons are left out, and whether the crystal can be so doped or so heated isn't calculated.", "The remaining notes are on the crystal's structure and ground state.", "Without spin–orbit coupling, a narrow gap in r²SCAN+rVV10 of a compound of Sb, Te, Hg or Tl can be too wide as well as too narrow.", "With spin–orbit coupling a gap in r²SCAN+rVV10 is usually too narrow, so it needn't be nearer the real one than the gap without."], "caution": "Some of these results are doubtful; see the notes after them.", "values": {"net_doping_per_cm3": [1e+18, 1e+19, 1e+20, 1e+21], "seebeck_coefficient_microvolt_per_K": {"300 K": [405, 218, 76, null], "600 K": [505, 311, 139, null], "900 K": [424, 369, 189, 75]}, "seebeck_coefficient_with_scattering_by_density_of_states_microvolt_per_K": {"300 K": [316, 153, 41, null], "600 K": [410, 242, 85, null], "900 K": [-306, 258, 123, 16]}, "seebeck_coefficient_by_axis_microvolt_per_K": {"a": {"300 K": [405, 219, 76, null], "600 K": [506, 311, 139, null], "900 K": [419, 369, 188, 73]}, "c": {"300 K": [407, 218, 75, null], "600 K": [504, 310, 138, null], "900 K": [435, 369, 189, 77]}}, "conductivity_over_relaxation_time_1e18_per_ohm_m_s": {"300 K": [0.081, 0.8, 7.3, null], "600 K": [0.075, 0.75, 7.0, null], "900 K": [0.082, 0.7, 6.7, 51]}, "conductivity_over_relaxation_time_by_axis_1e18_per_ohm_m_s": {"a": {"300 K": [0.081, 0.79, 7.3, null], "600 K": [0.075, 0.74, 7.0, null], "900 K": [0.082, 0.7, 6.6, 51]}, "c": {"300 K": [0.082, 0.81, 7.4, null], "600 K": [0.076, 0.76, 7.0, null], "900 K": [0.082, 0.7, 6.7, 52]}}, "undoped_seebeck_coefficient_microvolt_per_K": {"600 K": -394, "900 K": -272}, "undoped_seebeck_coefficient_with_scattering_by_density_of_states_microvolt_per_K": {"600 K": -524, "900 K": -346}, "undoped_seebeck_coefficient_by_axis_microvolt_per_K": {"a": {"600 K": -400, "900 K": -282}, "c": {"600 K": -380, "900 K": -252}}, "undoped_conductivity_over_relaxation_time_1e18_per_ohm_m_s": {"600 K": 0.0049, "900 K": 0.07}, "undoped_conductivity_over_relaxation_time_by_axis_1e18_per_ohm_m_s": {"a": {"600 K": 0.005, "900 K": 0.072}, "c": {"600 K": 0.0047, "900 K": 0.066}}, "undoped_carriers_of_each_sign_per_cm3": {"600 K": 9000000000000000.0, "900 K": 1.7e+17}, "fermi_level_below_the_valence_band_top_eV": {"300 K": [-0.05, 0.02, 0.15, null], "600 K": [-0.16, -0.04, 0.13, null], "900 K": [-0.3, -0.12, 0.09, 0.48]}, "conductivity_mass_in_electron_masses": {"300 K": [0.35, 0.35, 0.38, null], "600 K": [0.37, 0.38, 0.4, null], "900 K": [0.4, 0.4, 0.42, 0.55]}, "seebeck_mass_in_electron_masses": {"300 K": [0.5, 0.52, 0.56, null], "600 K": [0.55, 0.56, 0.59, null], "900 K": [0.59, 0.59, 0.62, 0.86]}, "highest_power_factor_over_relaxation_time_1e10_W_per_m_K2_s": {"300 K": 4.6, "600 K": 14, "900 K": 29}, "doping_at_that_power_factor_per_cm3": {"300 K": 4e+19, "600 K": 1e+20, "900 K": 1e+21}, "seebeck_coefficient_at_that_power_factor_microvolt_per_K": {"300 K": 130, "600 K": 119, "900 K": 75}, "with_a_coefficient_of_at_least_100_microvolt_per_K": {"highest_power_factor_over_relaxation_time_1e10_W_per_m_K2_s": {"900 K": 27}, "doping_at_that_power_factor_per_cm3": {"900 K": 5e+20}, "seebeck_coefficient_at_that_power_factor_microvolt_per_K": {"900 K": 100}}, "gap_of_these_bands_eV": 0.64}, "structure": {"cell": {"a": 6.425, "c": 12.845}, "sites": [["In", "2a", 0, 0, 0], ["In", "4d", 0, 0.5, 0.25], ["Al", "2b", 0, 0, 0.5], ["Sb", "8i", 0.2395, 0.2395, 0.3792]], "relaxed_in": "r²SCAN+rVV10", "starting_structure": "a guess, made by putting other elements into another crystal's structure, and relaxing or resizing it with learned potentials"}, "ground_state": {"method": "r²SCAN+rVV10", "program": "dft", "energy_above_hull_meV_per_atom": 1, "magnetic_order": "none"}, "notes_on_the_results": {"notes": ["The bands are r²SCAN's, corrected by a fit to HSE06's own levels at 37 k-points. Near the edges the fit misses a point that is left out of it by about 1 meV, on average.", "The bands have a gap of 0.64 eV, against a gap of 0.38 eV in r²SCAN with spin–orbit coupling.", "Within 0.3 eV of their top, the valence bands have maxima at Γ (one valley) and at Γ (one valley, 0.03 eV lower).", "The undoped crystal's own electrons and holes change the coefficient by 10 μV/K or more up to 10¹⁸ per cm³ at 900 K, and the second set's often at heavier doping and lower temperature too. Those values hang on the gap, and on giving electrons and holes the same relaxation time.", "The undoped values hang on the gap, and the coefficient above all on the assumption that electrons and holes have the same relaxation time. At 600 K they hold only for a perfect crystal, since a real one's defects can outnumber so few carriers. At 300 K the gap is too wide for the sums to give them.", "A null Seebeck coefficient at one doping is where the Fermi level would lie over 0.5 eV beyond the gap, which wasn't calculated.", "The highest power factor is sought among the dopings of 10¹⁷ to 10²¹ per cm³ that give the coefficient the carriers' own sign, and leave the Fermi level within 0.5 eV of the gap. At 900 K it is still rising at one of those limits. At 900 K its coefficient is under 100 μV/K in size, so the carriers' own conduction of heat would leave a poor thermoelectric."]}, "run_times": {"this_property": ["r²SCAN single point, 2 runs (8 atoms): 7 s (32 k-points) and 11 s (147 k-points) on 4 vCPUs (AMD EPYC).", "r²SCAN single point with band energies, 2 runs (8 atoms, 5×5×5 k-mesh): 11 s (bands at 3 k-points) and 20 s (bands at 61 k-points) on 4 vCPUs (AMD EPYC).", "r²SCAN+SOC single point with band energies, 4 runs (8 atoms, 75 k-points): from 17 s (bands at 20 k-points) to 40 s (bands at 83 k-points) on 16 vCPUs (AMD EPYC), summing to 1.8 min.", "r²SCAN+SOC single point with band energies, 2 runs (8 atoms, 75 k-points): 30 s (bands at 4 k-points) and 35 s (bands at 5 k-points) on 4 vCPUs (AMD EPYC).", "Gaussian-process model of a hybrid's correction to the bands, 3 runs: 2 s each on 4 vCPUs (AMD EPYC), summing to 6 s.", "HSE06+SOC single point with band energies, 2 runs (8 atoms, 16 k-points, light settings): 3.1 min (bands at 18 k-points) and 3.1 min (bands at 14 k-points) on 16 vCPUs (AMD EPYC).", "BoltzTraP2, band interpolation and Boltzmann transport (8 atoms, 12 bands, 136 irreducible k-points): 8 s on 4 vCPUs (AMD EPYC).", "BoltzTraP2, band interpolation and search for valleys (8 atoms, 12 bands, 136 irreducible k-points): 9 s on 4 vCPUs (AMD EPYC).", "Together these used 2.3 vCPU-hours."]}}